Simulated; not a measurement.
{"formula": "Zr2(PO4)2(SeO4)", "space_group": "Cc", "property": "surface energy and band edges", "of": {"face": "(1 1 1)", "terminations": ["Zr2O3, with O at 0.14 Å beneath it as cut", "O, with O at 0.09 Å and Zr at 0.18 Å beneath it as cut"]}, "method": {"name": "r²SCAN on a slab", "program": "dft"}, "notes": ["The cut breaks 6.9 Zr–O (1.98 to 2.15 Å) bonds per nm², for the two new faces together.", "The slab's two sides differ, so its energy and stress are their means, and any pair of numbers is in the order of the terminations.", "The slab is bare and stoichiometric. A learned potential (PET-OMat) chose its cut.", "The remaining notes are on the crystal's structure and ground state.", "The gap in r²SCAN is typically 20 to 30% too narrow, by our tests."], "caution": "Some of these results are doubtful; see the notes after them.", "structure": {"cell": {"a": 15.538, "b": 9.019, "c": 9.275, "beta": 124.07}, "sites": [["Zr", "4a", 0, 0.2306, 0], ["Zr", "4a", 0.2155, 0.2543, 0.6441], ["P", "4a", 0.1124, 0.0274, 0.8272], ["P", "4a", 0.2472, 0.3933, 0.3257], ["Se", "4a", 0.4588, 0.0964, 0.8075], ["O", "4a", 0.0332, 0.068, 0.1702], ["O", "4a", 0.0485, 0.1234, 0.8715], ["O", "4a", 0.0617, 0.3231, 0.4692], ["O", "4a", 0.1473, 0.3209, 0.1747], ["O", "4a", 0.1702, 0.1279, 0.7764], ["O", "4a", 0.1859, 0.072, 0.4809], ["O", "4a", 0.2422, 0.4389, 0.7904], ["O", "4a", 0.2549, 0.368, 0.4967], ["O", "4a", 0.3447, 0.3296, 0.3446], ["O", "4a", 0.3646, 0.1668, 0.8156], ["O", "4a", 0.463, 0.0821, 0.3317], ["O", "4a", 0.4433, 0.127, 0.6218]], "relaxed_in": "r²SCAN", "starting_structure": "a guess, made by putting other elements into another crystal's structure, and relaxing or resizing it with learned potentials", "slab": {"atoms": 170, "thickness_A": 23.2, "surface_cell": {"a": 8.98, "b": 12.94, "gamma": 89.8}}}, "values": {"mean_surface_energy_J_per_m2": null, "ionisation_energy_eV": null, "electron_affinity_eV": null}, "ground_state": {"method": "r²SCAN", "program": "dft", "energy_above_hull_meV_per_atom": 0, "magnetic_order": "none"}, "notes_on_the_results": {"notes": ["As cut, the slab has an electric field inside, from a polar cut or from charge that passes between its sides, and it wasn't relaxed. Another termination of this face needn't have one. Such a field tilts a slab's levels, and makes its energy depend on its thickness. So its figures are unreliable, and none is given as a value."], "on_the_method": {"known_error": "None applies, since it gives no value."}}, "run_times": {"this_property": ["The learned potential PET-OMat, first guess at the structure, which DFT may not use (34 atoms): 16 s on 4 vCPUs (AMD EPYC).", "The learned potential PET-OMat, screening and relaxations of candidate slabs, 6 runs: from 2.7 min (at most 128 atoms, 1 face) to 19 min (at most 128 atoms, 13 faces) on 16 vCPUs (AMD EPYC), summing to 41 min.", "r²SCAN single point, 21 runs: from 18 s (34 atoms, 36 k-points) to 13 min (170 atoms, 35 k-points, cell with vacuum) on 16 vCPUs (Intel Xeon), summing to 79 min.", "r²SCAN relaxation in a fixed cell, 2 runs (4 k-points, cell with vacuum, 7 steps): 54 s (68 atoms) and 63 s (102 atoms) on 16 vCPUs (Intel Xeon).", "r²SCAN single point with band energies (102 atoms, 9 k-points, bands at 20 k-points, cell with vacuum): 3.8 min on 16 vCPUs (Intel Xeon).", "r²SCAN single point with band energies, 2 runs (34 atoms, bands at 1 k-point): 29 s (12 k-points) and 34 s (16 k-points) on 4 vCPUs (Intel Xeon).", "HSE06 single point with band energies (34 atoms, 12 k-points, bands at 1 k-point): 83 s on 16 vCPUs (Intel Xeon).", "HSE06 single point (68 atoms, 4 k-points, cell with vacuum): 3.0 min on 16 vCPUs (Intel Xeon).", "Together these used 35 vCPU-hours.", "These runs were for 6 cuts of its faces together."]}}